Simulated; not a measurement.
{"series": "Pairs of an interstitial H with a defect on a site of La in rhombohedral LaAlO3, at the charge 0", "what_changes": "the partner", "about": "These values are gathered from the members' own records, and the series may have further members that aren't given here. A pair of members is compared in the methods that have both. The methods disagree on it if two put it in opposite orders, each by more than any stated margin, and it's otherwise too close to tell if one is within that margin. Signs are counted likewise. A percentage is null where the mean size is within the margin. Agreement between methods doesn't show that they're right.", "quantities": [{"quantity": "the relaxation volume, in Å³", "methods_and_checks": ["Plane-wave PAW DFT, from supercells' stresses, with each method on its own lattice. Against measurements, and as a share of their mean size, HSE06 missed the volumes of 12 dopants in Si, Ge, GaAs and diamond by 20% on average, the pressure shifts of 16 levels in Si, Ge, GaAs and InP by 19%, and the traceless dipoles of 6 defects in Si and diamond by 26%, with every clear sign right. Most of those levels' shifts are largely the band's own. No other host was checked, and so no oxide or nitride."], "members": [{"member": "Ca on a site of La", "HSE06": 1.1, "DD-r²SCAN": 0.9, "r²SCAN": 0.9, "HSEsol": 1.0}, {"member": "Sr on a site of La", "note": "This volume probably depends on the supercell.", "HSE06": 3.1, "DD-r²SCAN": 2.9, "r²SCAN": 3.0, "HSEsol": 2.8}], "agreement": {"margin": 0.7, "all methods": {"on_each_member's_sign": {"agree": 2, "disagree": 0}, "on_each_pair's_order": {"agree": 1, "disagree": 0}}, "DD-r²SCAN against HSE06": {"on_each_member's_sign": {"agree": 2, "disagree": 0}, "on_each_pair's_order": {"agree": 1, "disagree": 0}, "mean_difference": -0.2, "mean_absolute_difference_as_percent_of_the_mean_size": 9.5, "mean_absolute_difference_in_changes_between_members_as_percent_of_their_mean_size": 0.0}, "r²SCAN against HSE06": {"on_each_member's_sign": {"agree": 2, "disagree": 0}, "on_each_pair's_order": {"agree": 1, "disagree": 0}, "mean_difference": -0.15, "mean_absolute_difference_as_percent_of_the_mean_size": 7.1, "mean_absolute_difference_in_changes_between_members_as_percent_of_their_mean_size": 5.0}, "HSEsol against HSE06": {"on_each_member's_sign": {"agree": 2, "disagree": 0}, "on_each_pair's_order": {"agree": 1, "disagree": 0}, "mean_difference": -0.2, "mean_absolute_difference_as_percent_of_the_mean_size": 9.5, "mean_absolute_difference_in_changes_between_members_as_percent_of_their_mean_size": 10.0}}}]}